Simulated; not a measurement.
{"material": "P3₂21 SiO₂(01-11) on P-4m2 AlInP₂(100) [zincblende (110)]", "family": "junctions of semiconductors and insulators", "design": {"substrate": "AlInP2", "film": "SiO2", "fit": 1}, "method": "One abrupt interface between two stoichiometric slabs in vacuum, at 0 K, with the film strained to the substrate. Indices are on the axes of each space group's standard setting. Each crystal was relaxed beforehand in r²SCAN+rVV10 in VASP. The learned potential PET-MAD ranked its faces and endings, and with D3 chose the arrangement, and but for magnetic metals and some other magnets set the film's thinning and inner displacements and each slab's far face, which DFT holds as they are. r²SCAN+rVV10 in our DFT code (PAW, 480 eV, dipole correction) relaxed up to 6 Å on each side of the interface, and the same atoms of each slab alone, for up to three pairs of endings. The values are those of the pair with the highest work of separation less the cost of its two cuts, which is the potential's less what the bare slabs gain in DFT. That pair's bare film is then compared, by its shape, with a table, made once beforehand, of the substrates that this library's calculations relaxed for the same cut of its face. Here the most like of them lies clearly above the lowest in a cell that tiles this one, of those with no more paired anions. So the film is also started from that lowest slab, strained to fit, and relaxed and run in the same way as the search's. It ends 0.71 J/m² lower, so the work of separation, the film's bare levels and the dipole are that film's. The field that carries the film's band edges to the interface in the joined cell is still fitted with the search's own film. Band edges are those of the unstrained bulk crystals in HSE06, plus any spin–orbit shift, lined up by the atoms' potentials in each slab's middle, and followed to the interface along any field there. The spin–orbit shifts of AlInP₂ are from r²SCAN in VASP.", "check_against_measurements": {"summary": "The valence offsets were compared with published measurements on 103 pairs, whatever face was measured, and the conduction offsets on 40, many of them derived from measured gaps. They were 0.91 and 0.93 eV off (root mean square). Half of the valence offsets were within 0.38 eV, but 19 missed by over 1 eV, and the worst by 3.9 eV. Sorted afterwards, those with a face that is said to be made neutral by a partly filled plane, or with a warning of a field, did no better than predicting no change, and those with a gap of over 6 eV were about 1.2 eV off. The work and the dipole are unchecked. About a fifth of the library was added after this comparison: most of its magnets, ordered alloys and semimetals, every crystal of over 24 atoms, and those with Pr, Nd or a noble gas.", "properties": {"valence offset": {"bar": "missed, with a mean error in a change of 0.92 eV, against a bar of 0.35 and 1.76 for predicting no change", "least_change_taken_as_resolved": "0.95 eV"}, "conduction offset": {"bar": "missed, with a mean error in a change of 0.70 eV, against a bar of 0.35 and 1.42 for predicting no change", "least_change_taken_as_resolved": "0.95 eV"}}}, "warnings": ["Under this face, AlInP₂'s ordered cell has planes with unlike shares of In and Al, where a random alloy's are alike. So its bare levels and the values belong to this ordering and ending, and needn't be the alloy's.", "AlInP₂ is a small ordered cell, which stands for a crystal whose mixed atoms are usually disordered. Its gap and band edges may differ from a random one's by a few tenths of an eV.", "Nothing tests how far the two crystals would react in time, or whether this interface could be grown. Other faces, endings or oxygen contents can give very different values."], "caution": "Some of these results are doubtful; see the notes after them.", "substrate": {"formula": "AlInP2", "space_group": "P-4m2", "lattice_lengths_A": [4.0, 4.0, 5.688], "face": "(100)", "cells_in_the_ending": 1, "outer_planes_before_relaxing": "AlP, InP at 2.0 Å", "on_the_relaxed_bare_face": "each element's outermost atom lies at a depth of 0.0 Å for P, 0.7 Å for Al and 2.1 Å for In", "hse06_gap_eV": 2.19, "r2scan_rvv10_gap_without_spin_orbit_coupling_eV": 1.84, "spin_orbit_coupling_included": true, "bare_ionisation_energy_eV": 5.94, "bare_electron_affinity_eV": 3.76}, "film": {"formula": "SiO2", "space_group": "P3_221", "lattice_lengths_A": [4.874, 4.874, 5.383], "face": "(01-11)", "cells_in_the_ending": 1, "outer_planes_before_relaxing": "O, SiO at 0.9 Å, SiO₂ at 1.3 Å, SiO at 1.7 Å", "on_the_relaxed_bare_face": "each element's outermost atom lies at a depth of 0.0 Å for O and 1.0 Å for Si", "note": "The lattice lengths are the unstrained crystal's, and the bare levels the strained film's.", "hse06_gap_eV": 7.86, "r2scan_rvv10_gap_without_spin_orbit_coupling_eV": 6.59, "spin_orbit_coupling_included": false, "bare_ionisation_energy_eV": 9.34, "bare_electron_affinity_eV": 1.48}, "fit": "3 cells of SiO₂(01-11) on 4 of AlInP₂(100), with [11-2-3] along [011], in 91.0 Å² and 242 atoms; the film is strained by −4.2% and −5.0% in the plane and +1.6% along its normal", "values": {"valence_offset_eV": -3.16, "conduction_offset_eV": 2.52, "work_of_separation_J_per_m2": 0.97, "shortest_distance_across_A": 1.68, "interface_dipole_eV": 0.24, "alignment": "straddling (type I), with the lower conduction edge in AlInP₂ and the higher valence edge in AlInP₂"}, "standard_errors": {}, "definitions": {"valence_offset_eV": "The film's valence edge less the substrate's.", "conduction_offset_eV": "The film's conduction edge less the substrate's.", "work_of_separation_J_per_m2": "The energy to part the interface into two relaxed slabs, with the film still strained.", "shortest_distance_across_A": "The shortest distance between an atom of the substrate and one of the film.", "interface_dipole_eV": "How far joining raises the film's levels against the substrate's, from where a common vacuum level puts them."}, "search": ["the learned potential PET-MAD, with D3's dispersion, relaxed 32 placings of 2 pairs of endings, and has a work of separation of 1.93 J/m² for this one, against its own bare slabs", "AlInP₂ ends, before relaxing and in one cell of its face, in AlP, InP at 2.0 Å", "SiO₂ ends, before relaxing and in one cell of its face, in O, SiO at 0.9 Å, SiO₂ at 1.3 Å, SiO at 1.7 Å", "AlInP₂'s indices are on its ordered cell's axes, and its (100) is the (110) face of its parent zincblende", "SiO₂ is chiral, and the search may have laid it in either hand"], "other_endings": ["with AlInP₂ ending in InP, AlP at 2.0 Å, the search's own cells rank 0.43 J/m² behind in the same DFT, and that pair was taken no further"], "bonding": "shortest distance across 1.68 Å (O–P, the film's atom first); contacts within 1.17 times their covalent radii and 0.7 Å of both atoms' shortest: O–P 1.1 per nm² at 1.68 Å, O–Al 2.2 per nm² at 1.72–1.73 Å, Si–P 2.2 per nm² at 2.28–2.30 Å, Si–Al 1.1 per nm² at 2.54 Å", "structure": {"cell_A": [[4.0, 5.688, 0.0], [-11.999, 5.688, 0.0], [0.0, 0.0, 53.76]], "symbols": "In P Al P In P Al P In P Al P In P Al P In P Al P In P Al P In P Al P In P Al P In P Al P In P Al P In P Al P In P Al P In P Al P In P Al P In P Al P In P Al P In P Al P In P Al P In P Al P In P Al P O Si O O Si O O Si O O Si O O Si O O Si O O Si O O Si O O Si O O Si O O Si O O Si O O Si O O Si O O Si O O Si O O Si O O Si O O Si O O Si O O Si O O Si O O Si O O Si O O Si O O Si O O Si O O Si O O Si O O Si O O Si O O Si O O Si O O Si O O Si O O Si O O Si O O Si O O Si O O Si O O Si O O Si O O Si O O Si O O Si O O Si O O Si O O Si O O Si O O Si O O Si O O Si O O Si O O Si O", "substrate_atoms": 80, "positions_from_the_learned_potential_A": [[-8.01, 5.27, 7.98], [-6.0, 9.63, 7.4], [-6.0, 8.51, 9.48], [-8.0, 7.22, 9.53], [-8.0, 5.67, 11.57], [-6.0, 9.79, 11.53], [-6.0, 8.53, 13.54], [-8.0, 7.24, 13.54], [-8.0, 5.69, 15.54], [-6.0, 9.83, 15.54], [-6.0, 8.53, 17.54], [-8.0, 7.24, 17.54], [-8.0, 5.69, 19.54], [-6.0, 9.83, 19.54], [-6.04, 8.48, 21.45], [-8.02, 7.21, 21.49], [-7.91, 5.5, 23.36], [-6.1, 9.97, 23.26], [-6.24, 8.28, 24.79], [-7.84, 6.82, 25.4], [-4.01, 5.27, 7.98], [-6.0, 3.94, 7.4], [-2.0, 8.51, 9.48], [-4.0, 7.22, 9.53], [-4.0, 5.67, 11.57], [-6.0, 4.11, 11.53], [-2.0, 8.53, 13.54], [-4.0, 7.24, 13.54], [-4.0, 5.69, 15.54], [-6.0, 4.14, 15.54], [-2.0, 8.53, 17.54], [-4.0, 7.24, 17.54], [-4.0, 5.69, 19.54], [-6.0, 4.14, 19.54], [-1.95, 8.47, 21.53], [-4.01, 7.22, 21.62], [-4.05, 5.75, 23.75], [-5.89, 4.01, 23.53], [-6.0, 3.01, 25.72], [-4.19, 7.64, 25.69], [-8.01, 10.95, 7.98], [1.99, 3.94, 7.4], [-10.0, 8.51, 9.48], [-0.0, 1.53, 9.53], [-8.0, 11.36, 11.57], [2.0, 4.11, 11.53], [2.0, 2.84, 13.54], [0.0, 1.55, 13.54], [0.0, 0.0, 15.54], [2.0, 4.14, 15.54], [2.0, 2.84, 17.54], [0.0, 1.55, 17.54], [0.0, 0.0, 19.54], [2.0, 4.14, 19.54], [1.99, 2.85, 21.55], [-0.04, 1.59, 21.57], [-0.11, 0.08, 23.64], [2.01, 4.09, 23.58], [-9.67, 8.24, 25.41], [0.04, 1.61, 25.69], [-0.01, 5.27, 7.98], [-2.0, 3.94, 7.4], [-2.0, 2.82, 9.48], [-0.0, 7.22, 9.53], [0.0, 5.67, 11.57], [-2.0, 4.11, 11.53], [-2.0, 2.84, 13.54], [-0.0, 7.24, 13.54], [0.0, 5.69, 15.54], [-2.0, 4.14, 15.54], [-2.0, 2.84, 17.54], [-0.0, 7.24, 17.54], [0.0, 5.69, 19.54], [-2.0, 4.14, 19.54], [-2.02, 2.89, 21.57], [0.05, 7.2, 21.57], [0.05, 5.69, 23.65], [-2.01, 4.24, 23.56], [-1.97, 3.09, 25.61], [0.09, 7.36, 25.58], [2.29, 4.3, 46.36], [-10.2, 7.34, 45.1], [-1.39, 1.29, 45.63], [-10.72, 5.87, 45.39], [2.16, 5.41, 45.31], [0.68, 2.68, 44.78], [-8.73, 7.62, 44.76], [-0.95, 2.52, 44.75], [2.83, 5.1, 43.83], [-1.25, 2.41, 43.17], [2.37, 5.03, 42.3], [-10.28, 6.69, 42.24], [1.72, 3.59, 41.92], [-10.77, 5.19, 41.84], [1.29, 6.12, 41.85], [3.69, 5.28, 41.4], [-9.59, 7.91, 41.43], [-0.67, 2.68, 40.57], [-9.7, 7.64, 39.84], [-0.95, 2.63, 38.98], [2.44, 4.32, 38.84], [-1.57, 1.2, 38.57], [-10.02, 8.51, 38.52], [-11.32, 5.65, 38.48], [0.41, 2.87, 38.19], [3.12, 5.54, 38.06], [-9.3, 7.92, 37.2], [3.0, 5.29, 36.47], [-9.59, 7.87, 35.61], [-0.86, 1.98, 35.47], [-10.21, 6.44, 35.2], [2.68, 6.16, 35.14], [1.38, 3.3, 35.11], [-8.22, 8.11, 34.81], [-0.18, 3.19, 34.68], [3.39, 5.57, 33.83], [-0.31, 2.95, 33.09], [3.09, 5.48, 32.25], [-9.47, 7.11, 31.7], [2.47, 4.04, 31.84], [-9.96, 5.58, 31.67], [-1.93, 0.93, 31.77], [-11.55, 5.68, 31.43], [-8.8, 8.46, 31.16], [0.2, 3.29, 30.59], [-8.81, 8.54, 29.53], [-0.15, 3.42, 29.05], [3.27, 5.22, 28.41], [-0.67, 1.98, 28.56], [-9.28, 9.42, 28.25], [-10.38, 6.2, 28.22], [1.12, 3.82, 28.2], [0.07, 0.76, 27.81], [-8.91, 8.98, 26.77], [-7.04, 6.19, 46.36], [-3.53, 9.23, 45.1], [-6.72, 8.87, 45.63], [-4.06, 7.76, 45.39], [-7.17, 7.3, 45.31], [-8.65, 4.57, 44.78], [-6.07, 3.83, 44.76], [-6.28, 10.11, 44.75], [-6.5, 7.0, 43.83], [-6.58, 9.99, 43.17], [-6.96, 6.92, 42.3], [-3.61, 8.59, 42.24], [-7.62, 5.48, 41.92], [-4.11, 7.09, 41.84], [-8.04, 8.02, 41.85], [-5.65, 7.17, 41.4], [-6.92, 4.12, 41.43], [-6.0, 10.27, 40.57], [-7.03, 3.85, 39.84], [-6.28, 10.22, 38.98], [-6.89, 6.22, 38.84], [-6.91, 8.79, 38.57], [-7.35, 4.72, 38.52], [-4.65, 7.54, 38.48], [-8.92, 4.77, 38.19], [-6.21, 7.44, 38.06], [-6.64, 4.13, 37.2], [-6.34, 7.19, 36.47], [-6.92, 4.08, 35.61], [-6.19, 9.56, 35.47], [-3.54, 8.33, 35.2], [-6.65, 8.06, 35.14], [-7.96, 5.19, 35.11], [-5.56, 4.32, 34.81], [-9.51, 5.09, 34.68], [-5.94, 7.47, 33.83], [-9.64, 4.84, 33.09], [-6.26, 7.35, 32.24], [-6.84, 3.33, 31.83], [-6.9, 5.93, 31.79], [-3.32, 7.5, 31.73], [-7.27, 8.49, 31.7], [-4.89, 7.55, 31.44], [-6.12, 4.63, 31.22], [-9.39, 4.84, 30.33], [-6.04, 4.51, 29.62], [-9.5, 4.92, 28.71], [-6.11, 6.63, 28.13], [-6.09, 9.23, 28.0], [-6.47, 5.06, 28.16], [-3.96, 8.01, 28.74], [-8.07, 5.06, 28.06], [-5.22, 7.87, 27.75], [-5.86, 4.22, 26.94], [-4.38, 2.4, 46.36], [-0.87, 5.44, 45.1], [-4.05, 5.08, 45.63], [-1.39, 3.97, 45.39], [-4.5, 3.51, 45.31], [-1.98, 6.47, 44.78], [0.6, 5.73, 44.76], [-3.61, 6.31, 44.75], [-3.83, 3.21, 43.83], [-3.91, 6.2, 43.17], [-4.29, 3.13, 42.3], [-0.95, 4.8, 42.24], [-0.95, 7.38, 41.92], [-1.44, 3.3, 41.84], [-5.38, 4.23, 41.85], [-2.98, 3.38, 41.4], [-0.26, 6.02, 41.43], [-3.33, 6.47, 40.57], [-0.37, 5.75, 39.84], [-3.62, 6.42, 38.98], [-4.23, 2.43, 38.84], [-4.24, 4.99, 38.57], [-0.68, 6.61, 38.52], [-1.99, 3.75, 38.48], [-2.25, 6.66, 38.19], [-3.54, 3.64, 38.06], [0.03, 6.02, 37.2], [-3.67, 3.4, 36.47], [-0.25, 5.97, 35.61], [-3.53, 5.77, 35.47], [-0.88, 4.54, 35.2], [-3.99, 4.26, 35.14], [-1.29, 7.09, 35.11], [1.11, 6.21, 34.81], [-2.84, 6.98, 34.68], [-3.27, 3.67, 33.83], [-2.97, 6.74, 33.09], [-3.57, 3.64, 32.24], [-0.21, 5.39, 32.12], [-4.2, 2.24, 31.76], [-0.63, 3.87, 31.84], [-4.62, 4.76, 31.8], [-2.19, 3.85, 31.46], [0.53, 6.56, 31.32], [-2.61, 6.67, 30.52], [0.46, 6.35, 29.71], [-2.88, 6.82, 28.94], [-3.42, 3.0, 28.55], [-3.46, 5.54, 28.12], [0.04, 7.19, 28.41], [-1.3, 4.49, 28.71], [-1.55, 7.32, 28.21], [-2.61, 4.18, 27.8], [0.51, 6.53, 26.98]], "relaxed_positions_A": [[-8.01, 5.27, 7.98], [-6.0, 9.63, 7.4], [-6.0, 8.51, 9.48], [-8.0, 7.22, 9.53], [-8.0, 5.67, 11.57], [-6.0, 9.79, 11.53], [-6.0, 8.53, 13.54], [-8.0, 7.24, 13.54], [-8.0, 5.69, 15.54], [-6.0, 9.83, 15.54], [-6.0, 8.53, 17.54], [-8.0, 7.24, 17.54], [-8.0, 5.69, 19.54], [-6.0, 9.83, 19.54], [-6.03, 8.49, 21.46], [-8.02, 7.21, 21.5], [-7.91, 5.52, 23.38], [-6.1, 9.96, 23.29], [-6.27, 8.28, 24.83], [-7.86, 6.79, 25.46], [-4.01, 5.27, 7.98], [-6.0, 3.94, 7.4], [-2.0, 8.51, 9.48], [-4.0, 7.22, 9.53], [-4.0, 5.67, 11.57], [-6.0, 4.11, 11.53], [-2.0, 8.53, 13.54], [-4.0, 7.24, 13.54], [-4.0, 5.69, 15.54], [-6.0, 4.14, 15.54], [-2.0, 8.53, 17.54], [-4.0, 7.24, 17.54], [-4.0, 5.69, 19.54], [-6.0, 4.14, 19.54], [-1.95, 8.48, 21.53], [-4.01, 7.22, 21.62], [-4.06, 5.76, 23.75], [-5.89, 4.02, 23.55], [-6.01, 3.03, 25.74], [-4.2, 7.64, 25.71], [-8.01, 10.95, 7.98], [1.99, 3.94, 7.4], [-10.0, 8.51, 9.48], [-0.0, 1.53, 9.53], [-8.0, 11.36, 11.57], [2.0, 4.11, 11.53], [2.0, 2.84, 13.54], [0.0, 1.55, 13.54], [0.0, 0.0, 15.54], [2.0, 4.14, 15.54], [2.0, 2.84, 17.54], [0.0, 1.55, 17.54], [0.0, 0.0, 19.54], [2.0, 4.14, 19.54], [1.99, 2.85, 21.55], [-0.03, 1.57, 21.58], [-0.11, 0.07, 23.64], [2.0, 4.08, 23.59], [-9.67, 8.24, 25.43], [0.03, 1.6, 25.7], [-0.01, 5.27, 7.98], [-2.0, 3.94, 7.4], [-2.0, 2.82, 9.48], [-0.0, 7.22, 9.53], [0.0, 5.67, 11.57], [-2.0, 4.11, 11.53], [-2.0, 2.84, 13.54], [0.0, 7.24, 13.54], [0.0, 5.69, 15.54], [-2.0, 4.14, 15.54], [-2.0, 2.84, 17.54], [0.0, 7.24, 17.54], [0.0, 5.69, 19.54], [-2.0, 4.14, 19.54], [-2.02, 2.89, 21.56], [0.04, 7.2, 21.58], [0.05, 5.69, 23.64], [-2.02, 4.25, 23.55], [-1.99, 3.09, 25.6], [0.08, 7.34, 25.6], [2.29, 4.29, 46.37], [-10.2, 7.33, 45.11], [-1.39, 1.28, 45.63], [-10.72, 5.86, 45.39], [2.17, 5.4, 45.32], [0.69, 2.67, 44.78], [-8.73, 7.62, 44.76], [-0.95, 2.52, 44.75], [2.83, 5.1, 43.83], [-1.24, 2.41, 43.18], [2.38, 5.02, 42.3], [-10.28, 6.69, 42.24], [1.72, 3.58, 41.92], [-10.77, 5.19, 41.85], [1.29, 6.12, 41.85], [3.69, 5.27, 41.4], [-9.59, 7.91, 41.43], [-0.67, 2.68, 40.57], [-9.7, 7.64, 39.84], [-0.95, 2.63, 38.98], [2.44, 4.32, 38.84], [-1.57, 1.2, 38.57], [-10.01, 8.5, 38.52], [-11.32, 5.64, 38.48], [0.42, 2.87, 38.19], [3.13, 5.53, 38.06], [-9.3, 7.91, 37.2], [3.0, 5.29, 36.47], [-9.59, 7.86, 35.61], [-0.86, 1.97, 35.47], [-10.21, 6.43, 35.2], [2.68, 6.16, 35.15], [1.38, 3.29, 35.11], [-8.22, 8.1, 34.82], [-0.18, 3.19, 34.69], [3.39, 5.57, 33.83], [-0.31, 2.94, 33.09], [3.1, 5.48, 32.25], [-9.47, 7.11, 31.71], [2.47, 4.04, 31.84], [-9.96, 5.58, 31.67], [-1.94, 0.94, 31.78], [-11.55, 5.69, 31.43], [-8.8, 8.46, 31.16], [0.21, 3.3, 30.6], [-8.81, 8.53, 29.54], [-0.15, 3.42, 29.05], [3.28, 5.22, 28.45], [-0.67, 1.97, 28.57], [-9.27, 9.42, 28.25], [-10.38, 6.2, 28.23], [1.13, 3.82, 28.2], [0.07, 0.76, 27.82], [-8.89, 9.01, 26.76], [-7.04, 6.19, 46.37], [-3.53, 9.23, 45.11], [-6.72, 8.87, 45.63], [-4.06, 7.76, 45.39], [-7.17, 7.3, 45.32], [-8.65, 4.57, 44.78], [-6.07, 3.83, 44.76], [-6.28, 10.1, 44.75], [-6.5, 7.0, 43.83], [-6.58, 9.99, 43.18], [-6.96, 6.92, 42.3], [-3.61, 8.58, 42.24], [-7.62, 5.48, 41.92], [-4.11, 7.08, 41.85], [-8.04, 8.02, 41.85], [-5.65, 7.17, 41.4], [-6.92, 4.12, 41.43], [-6.0, 10.26, 40.57], [-7.03, 3.85, 39.84], [-6.28, 10.21, 38.98], [-6.89, 6.22, 38.84], [-6.91, 8.78, 38.57], [-7.35, 4.71, 38.52], [-4.65, 7.54, 38.48], [-8.92, 4.76, 38.19], [-6.21, 7.43, 38.06], [-6.64, 4.12, 37.2], [-6.34, 7.19, 36.47], [-6.92, 4.07, 35.61], [-6.19, 9.56, 35.47], [-3.54, 8.33, 35.2], [-6.65, 8.05, 35.15], [-7.96, 5.19, 35.11], [-5.55, 4.31, 34.82], [-9.51, 5.08, 34.69], [-5.94, 7.46, 33.83], [-9.64, 4.84, 33.09], [-6.26, 7.36, 32.24], [-6.84, 3.34, 31.86], [-6.9, 5.93, 31.79], [-3.31, 7.5, 31.73], [-7.27, 8.49, 31.71], [-4.89, 7.55, 31.44], [-6.12, 4.63, 31.23], [-9.39, 4.83, 30.34], [-6.03, 4.49, 29.64], [-9.49, 4.92, 28.72], [-6.1, 6.63, 28.18], [-6.08, 9.24, 28.0], [-6.46, 5.06, 28.18], [-3.95, 8.01, 28.77], [-8.05, 5.07, 28.08], [-5.21, 7.87, 27.76], [-5.83, 4.23, 26.96], [-4.37, 2.4, 46.37], [-0.87, 5.44, 45.11], [-4.05, 5.07, 45.63], [-1.39, 3.97, 45.39], [-4.5, 3.51, 45.32], [-1.98, 6.46, 44.78], [0.6, 5.72, 44.76], [-3.61, 6.31, 44.75], [-3.83, 3.2, 43.83], [-3.91, 6.2, 43.18], [-4.29, 3.13, 42.3], [-0.95, 4.79, 42.24], [-0.95, 7.38, 41.92], [-1.44, 3.29, 41.85], [-5.37, 4.22, 41.85], [-2.98, 3.38, 41.4], [-0.26, 6.01, 41.43], [-3.33, 6.47, 40.57], [-0.37, 5.74, 39.84], [-3.62, 6.42, 38.98], [-4.22, 2.42, 38.84], [-4.24, 4.99, 38.57], [-0.68, 6.61, 38.52], [-1.99, 3.75, 38.48], [-2.25, 6.66, 38.19], [-3.54, 3.64, 38.06], [0.03, 6.02, 37.2], [-3.67, 3.39, 36.47], [-0.25, 5.97, 35.61], [-3.53, 5.76, 35.47], [-0.88, 4.54, 35.2], [-3.98, 4.26, 35.15], [-1.29, 7.09, 35.11], [1.11, 6.21, 34.82], [-2.84, 6.98, 34.69], [-3.27, 3.67, 33.83], [-2.97, 6.73, 33.09], [-3.57, 3.64, 32.24], [-0.21, 5.39, 32.14], [-4.2, 2.24, 31.77], [-0.63, 3.87, 31.84], [-4.62, 4.77, 31.82], [-2.19, 3.85, 31.46], [0.52, 6.56, 31.33], [-2.6, 6.68, 30.53], [0.46, 6.33, 29.73], [-2.88, 6.82, 28.95], [-3.42, 2.99, 28.6], [-3.46, 5.53, 28.15], [0.05, 7.18, 28.42], [-1.29, 4.49, 28.72], [-1.54, 7.3, 28.21], [-2.62, 4.16, 27.81], [0.54, 6.53, 27.0]], "largest_force_eV_per_A": 0.078}, "notes_on_the_results": {"warnings": ["Alone, the slab of SiO₂ has states deep in its gap, as a face that isn't fully reconstructed does. Its bare levels, the dipole and the work may therefore be far from a real surface's, and so may the line-up where the crystals hardly bond.", "Alone, the slab of SiO₂ has rearranged, moving an atom of O by 1.9 Å. Its bare levels are that slab's, and the work is measured against it.", "The joined cell is the search's own, and wasn't started again from the lower bare film, so it may not be the lowest. A lower one would have a higher work, and could have another line-up and dipole.", "The comparison with measurements had each search's own bare slabs and joined cell, so it doesn't test a work that is found this way."]}, "run_times": ["structure search with the learned potential PET-MAD and D3 (242 atoms): 937 s on 16 vCPUs (AMD EPYC).", "r²SCAN+rVV10 potentials and edges of a bulk crystal in our DFT code, 2 runs (4 to 9 atoms): 5 to 8 s each on 16 vCPUs (AMD EPYC).", "HSE06 band edges of a bulk crystal in our DFT code, 2 runs (4 to 9 atoms): 7 to 16 s each on 16 vCPUs (AMD EPYC).", "r²SCAN+rVV10 relaxation of a slab in our DFT code, 5 runs (80 to 242 atoms): 35 to 496 s each on 16 vCPUs (AMD EPYC, Intel Xeon).", "r²SCAN+rVV10 single point of a slab in our DFT code, 5 runs (80 to 242 atoms): 48 to 242 s each on 16 vCPUs (AMD EPYC, Intel Xeon).", "r²SCAN+rVV10 relaxation of the film that starts from the table's slab in our DFT code (162 atoms): 344 s on 16 vCPUs (Intel Xeon).", "r²SCAN+rVV10 single point of the film that starts from the table's slab in our DFT code (162 atoms): 171 s on 16 vCPUs (Intel Xeon).", "HSE06 band edges of AlInP₂, at listed points and over the zone, in our DFT code (4 atoms): 9 s on 16 vCPUs (AMD EPYC).", "HSE06 band edges of SiO₂, at listed points and over the zone, in our DFT code (9 atoms): 8 s on 16 vCPUs (AMD EPYC)."]}